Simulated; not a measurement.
{"material": "R-3m Ti₈C₅(0001) on Cmcm InBr(010)", "family": "metals on semiconductors and insulators", "design": {"substrate": "InBr", "film": "Ti8C5", "fit": 1}, "method": "One abrupt interface between two stoichiometric slabs in vacuum, at 0 K, with the film strained to the substrate. Indices are on the axes of each space group's standard setting. Each crystal was relaxed beforehand in r²SCAN+rVV10 in VASP. The learned potential PET-MAD ranked its faces and endings, and with D3 chose the arrangement, and but for magnetic metals and some other magnets set the film's thinning and inner displacements and each slab's far face, which DFT holds as they are. r²SCAN+rVV10 in our DFT code (PAW, 480 eV, dipole correction) relaxed up to 6 Å on each side of the interface, and the same atoms of each slab alone, for up to three pairs of endings. The values are those of the pair with the highest work of separation less the cost of its two cuts, which is the potential's less what the bare slabs gain in DFT. Band edges are those of the unstrained bulk crystals in HSE06, plus any spin–orbit shift from r²SCAN in VASP, lined up by the atoms' potentials in each slab's middle, and followed to the interface along any field there.", "check_against_measurements": {"summary": "The barriers were compared with published measurements on 249 pairs, whatever face was measured and with a pair's two barriers related by its measured gap, and were 0.45 eV off for electrons and 0.53 for holes (root mean square), with the largest misses on wide gaps. Their differences between two substrates under one metal beat predicting none, though for electrons only narrowly without the gaps of over 5 eV, but those between two metals on one substrate didn't: they were 0.44 eV off against 0.38, though 70% of those measured at 0.2 eV or more had the right sign. The works were compared with those of 62 pairs, mostly from liquid drops on ceramics or glass and then raised by 28% (the median by which the solid metals' calculated surface energies exceed their liquids' measured surface tensions), and were 0.76 J/m² too high on average, most of all on nitrides, SiC and diamond, and their differences were worse than predicting none (1.04 against 0.54 J/m²). The dipole is unchecked. Where two metals' barriers were calculated to differ by 0.65 eV or more, the measured difference was typically a third of that, so a ranking of metals is the calculation's, and may not hold in real contacts. The 25 electron barriers that were calculated at 0.6 eV or less, with 1.5 eV or more for holes, were 0.5 eV too low on average. About a fifth of the library was added after this comparison: most of its magnets, ordered alloys and semimetals, every crystal of over 24 atoms, and those with Pr, Nd or a noble gas. Eleven electron barriers with those metals, seven of them Cr's, were then 0.77 eV off, or 0.43 without Cr on BN, which was 2.2 eV too low. Three more were stopped unfinished.", "properties": {"electron barrier": {"bar": "missed, with an error in a change of substrate of 0.63 eV, against a bar of 0.40 and 1.31 for predicting no change", "least_change_taken_as_resolved": "0.65 eV"}, "hole barrier": {"bar": "missed, with an error in a change of substrate of 0.80 eV, against a bar of 0.40 and 1.71 for predicting no change", "least_change_taken_as_resolved": "0.8 eV"}}, "failed": {"a barrier's change between two metals on one substrate": "an error of 0.44 eV, against a bar of 0.40 and 0.38 for predicting no change", "work of separation": "an error in a change of 1.04 J/m², against a bar of 0.45 and 0.54 for predicting no change"}}, "known_limit": "Against measurements of liquid metals on crystals with a gap, this method's works of separation did worse than predicting no change. They are those of ideal, clean faces, and can be many times the measured ones, above all on diamond, SiC and nitrides. Our DFT code often warns that a k-mesh, which is shifted off Γ, lacks the crystal's symmetry. For 107 bulk crystals with that warning, the HSE06 gaps were within 0.1 eV of VASP's. Its effect on the slabs is untested.", "warnings": ["Nothing tests how far the two crystals would react in time, or whether this interface could be grown. Other faces, endings or oxygen contents can give very different values."], "caution": "Some of these results are doubtful; see the notes after them.", "substrate": {"formula": "InBr", "space_group": "Cmcm", "lattice_lengths_A": [4.499, 12.216, 4.54], "face": "(010)", "cells_in_the_ending": 1, "outer_planes_before_relaxing": "In, Br at 0.6 Å, Br at 3.0 Å", "on_the_relaxed_bare_face": "each element's outermost atom lies at a depth of 0.0 Å for In and 0.6 Å for Br", "hse06_gap_eV": 1.31, "r2scan_rvv10_gap_without_spin_orbit_coupling_eV": 1.1, "spin_orbit_coupling_included": true, "bare_ionisation_energy_eV": 4.47, "bare_electron_affinity_eV": 3.16}, "film": {"formula": "Ti8C5", "space_group": "R-3m", "lattice_lengths_A": [6.117, 6.117, 14.826], "face": "(0001)", "cells_in_the_ending": 1, "outer_planes_before_relaxing": "Ti₄, C₄ at 1.2 Å, Ti₄ at 2.3 Å", "on_the_relaxed_bare_face": "each element's outermost atom lies at a depth of 0.0 Å for Ti and 1.0 Å for C", "note": "The lattice lengths are the unstrained crystal's, and the bare levels the strained film's.", "bare_work_function_eV": 4.66}, "fit": "3 cells of Ti₈C₅(0001) on 5 of InBr(010), with [11-20] along [10-1], in 102.1 Å² and 197 atoms; the film is strained by +4.5% and +0.5% in the plane and −1.2% along its normal", "values": {"electron_barrier_eV": 0.71, "hole_barrier_eV": 0.59, "work_of_separation_J_per_m2": 2.36, "shortest_distance_across_A": 2.53, "interface_dipole_eV": 0.78}, "standard_errors": {}, "definitions": {"electron_barrier_eV": "The substrate's conduction edge less the Fermi level.", "hole_barrier_eV": "The Fermi level less the substrate's valence edge.", "work_of_separation_J_per_m2": "The energy to part the interface into two relaxed slabs, with the film still strained.", "shortest_distance_across_A": "The shortest distance between an atom of the substrate and one of the film.", "interface_dipole_eV": "How far joining raises the film's levels against the substrate's, from where a common vacuum level puts them."}, "search": ["the learned potential PET-MAD, with D3's dispersion, relaxed 32 placings of 2 pairs of endings, and has a work of separation of 2.51 J/m² for this one", "InBr ends, before relaxing and in one cell of its face, in In, Br at 0.6 Å, Br at 3.0 Å", "Ti₈C₅ ends, before relaxing and in one cell of its face, in Ti₄, C₄ at 1.2 Å, Ti₄ at 2.3 Å"], "other_endings": ["in the same DFT with Ti₈C₅ ending in C, Ti₄ at 1.3 Å, C₄ at 2.5 Å, which ranks 0.48 J/m² behind: electron barrier 0.66 eV, hole barrier 0.65 eV, dipole +0.88 eV and work of separation 1.86 J/m², with a bare work function of 4.70 eV for Ti₈C₅ and C–In nearest across (its joined cell's furthest atom, of In, moved 3.28 Å; less sure, for a rearranged joined cell and the start of a reaction or of mixing)"], "bonding": "shortest distance across 2.53 Å (Ti–Br, the film's atom first); contacts within 1.17 times their covalent radii and 0.7 Å of both atoms' shortest: Ti–Br 14.7 per nm² at 2.53–2.87 Å, Ti–In 12.7 per nm² at 2.89–3.32 Å", "structure": {"cell_A": [[4.499, 4.54, 0.0], [-13.497, 9.08, 0.0], [0.0, 0.0, 50.4]], "symbols": "In Br Br In In Br Br In In Br Br In In Br Br In In Br Br In In Br Br In In Br Br In In Br Br In In Br Br In In Br Br In In Br Br In In Br Br In In Br Br In In Br Br In In Br Br In In Br Br In In Br Br In In Br Br In In Br Br In In Br Br In C Ti Ti Ti Ti C C C C Ti Ti Ti Ti C Ti Ti Ti Ti C C C C Ti Ti Ti Ti C Ti Ti Ti Ti C C C C Ti Ti Ti Ti C Ti Ti Ti Ti C C C C Ti Ti Ti Ti C Ti Ti Ti Ti C C C C Ti Ti Ti Ti C Ti Ti Ti Ti C C C C Ti Ti Ti Ti C Ti Ti Ti Ti C C C C Ti Ti Ti Ti C Ti Ti Ti Ti C C C C Ti Ti Ti Ti C Ti Ti Ti Ti C C C C Ti Ti Ti Ti", "substrate_atoms": 80, "positions_from_the_learned_potential_A": [[-9.0, 7.94, 6.74], [-6.75, 10.22, 7.33], [-9.0, 12.49, 9.73], [-6.75, 10.22, 10.31], [-11.25, 7.94, 12.88], [-9.0, 10.21, 13.48], [-11.25, 7.94, 15.87], [-9.0, 10.21, 16.46], [-9.0, 7.94, 18.99], [-6.75, 10.21, 19.58], [-9.0, 12.48, 21.97], [-6.75, 10.21, 22.57], [-11.26, 7.89, 25.13], [-9.13, 9.89, 25.55], [-8.8, 7.84, 28.59], [-6.25, 9.62, 28.11], [-4.5, 3.4, 6.74], [-2.25, 5.68, 7.33], [-4.5, 7.95, 9.73], [-2.25, 5.68, 10.31], [-2.25, 7.94, 12.88], [-4.5, 5.67, 13.48], [-2.25, 7.94, 15.87], [-4.5, 5.67, 16.46], [-4.5, 3.4, 18.99], [-2.25, 5.67, 19.58], [-4.5, 7.94, 21.97], [-2.25, 5.67, 22.57], [-3.26, 7.45, 25.23], [-5.37, 4.48, 25.45], [-0.96, 6.65, 28.59], [-3.19, 4.6, 27.99], [-4.5, 7.94, 6.74], [-6.75, 5.68, 7.33], [-9.0, 7.95, 9.73], [-6.75, 5.68, 10.31], [-6.75, 7.94, 12.88], [-4.5, 10.21, 13.48], [-6.75, 7.94, 15.87], [-4.5, 10.21, 16.46], [-4.5, 7.94, 18.99], [-6.75, 5.67, 19.58], [-9.0, 7.94, 21.97], [-6.75, 5.67, 22.57], [-6.75, 8.04, 25.25], [-8.87, 5.97, 25.5], [-6.51, 5.21, 28.61], [-4.33, 7.39, 28.13], [-9.0, 12.48, 6.74], [-11.25, 10.22, 7.33], [0.0, 3.41, 9.73], [-11.25, 10.22, 10.31], [2.25, 3.4, 12.88], [0.0, 1.14, 13.48], [2.25, 3.4, 15.87], [0.0, 1.14, 16.46], [-9.0, 12.48, 18.99], [-11.25, 10.21, 19.58], [0.0, 3.4, 21.97], [-11.25, 10.21, 22.57], [2.45, 3.39, 24.93], [0.18, 1.56, 25.95], [-10.53, 11.5, 28.57], [-7.4, 12.37, 28.1], [0.0, 3.4, 6.74], [2.25, 5.68, 7.33], [-4.5, 3.41, 9.73], [2.25, 5.68, 10.31], [-2.25, 3.4, 12.88], [0.0, 5.67, 13.48], [-2.25, 3.4, 15.87], [0.0, 5.67, 16.46], [-0.0, 3.4, 18.99], [2.25, 5.67, 19.58], [-4.5, 3.4, 21.97], [2.25, 5.67, 22.57], [-2.57, 3.42, 25.11], [0.26, 5.33, 25.64], [2.22, 5.68, 28.58], [-0.42, 3.5, 27.97], [-7.69, 11.04, 43.66], [-6.51, 9.85, 42.53], [-3.31, 9.06, 42.54], [-5.73, 6.61, 42.54], [-8.68, 7.49, 42.46], [-5.18, 8.5, 41.5], [-5.92, 11.53, 41.39], [-8.18, 9.25, 41.39], [-7.43, 6.23, 41.37], [-7.68, 11.02, 40.2], [-9.91, 8.73, 40.25], [-6.98, 7.97, 40.23], [-4.66, 10.33, 40.22], [-8.7, 7.51, 38.96], [-7.5, 6.31, 37.67], [-10.4, 7.05, 37.68], [-8.23, 9.21, 37.68], [-5.21, 8.54, 37.67], [-7.71, 11.05, 36.52], [-6.96, 8.03, 36.52], [-4.71, 10.3, 36.52], [-9.96, 8.78, 36.52], [-8.71, 7.51, 35.38], [-6.42, 9.75, 35.38], [-3.52, 9.01, 35.37], [-5.68, 6.84, 35.36], [-5.2, 8.53, 34.11], [-4.01, 7.33, 32.81], [-6.9, 8.09, 32.88], [-4.76, 10.24, 32.88], [-7.75, 11.09, 32.82], [-8.74, 7.56, 31.8], [-3.47, 9.09, 31.65], [-5.75, 6.79, 31.65], [-6.49, 9.83, 31.72], [-5.24, 8.57, 30.62], [-7.54, 6.36, 30.63], [-5.96, 11.55, 30.6], [-8.19, 9.27, 30.65], [-6.19, 4.99, 43.66], [-5.01, 3.79, 42.53], [-1.81, 3.01, 42.54], [0.26, 5.09, 42.54], [-2.68, 5.98, 42.46], [0.82, 6.98, 41.5], [-4.43, 5.47, 41.39], [-2.18, 7.74, 41.39], [-1.44, 4.72, 41.37], [-6.18, 4.96, 40.2], [-3.91, 7.22, 40.25], [-0.98, 6.46, 40.23], [-3.16, 4.28, 40.22], [-2.7, 6.0, 38.96], [-1.5, 4.8, 37.67], [-4.4, 5.53, 37.68], [-2.23, 7.7, 37.68], [0.79, 7.03, 37.67], [-6.21, 5.0, 36.52], [-0.96, 6.51, 36.52], [-3.21, 4.24, 36.52], [-3.96, 7.27, 36.52], [-2.71, 6.0, 35.38], [-4.92, 3.69, 35.38], [-2.02, 2.96, 35.37], [0.32, 5.33, 35.36], [0.79, 7.03, 34.06], [1.97, 5.83, 32.76], [-0.89, 6.57, 32.76], [-3.25, 4.19, 32.77], [-6.21, 5.02, 32.76], [-2.73, 6.04, 31.6], [-1.96, 3.02, 31.56], [0.29, 5.27, 31.54], [-4.98, 3.78, 31.56], [-3.7, 2.52, 30.46], [-1.48, 4.81, 30.51], [-4.5, 5.57, 30.51], [-2.27, 7.82, 30.53], [-0.19, 3.48, 43.66], [0.99, 2.28, 42.53], [-9.31, 10.57, 42.54], [-11.73, 8.12, 42.54], [3.32, 4.46, 42.46], [-11.18, 10.01, 41.5], [1.57, 3.96, 41.39], [-0.68, 1.69, 41.39], [-8.93, 12.29, 41.37], [-0.18, 3.45, 40.2], [2.09, 5.7, 40.25], [-12.98, 9.49, 40.23], [-10.66, 11.84, 40.22], [3.3, 4.49, 38.96], [-9.0, 12.36, 37.67], [1.6, 4.02, 37.68], [-0.73, 1.64, 37.68], [-11.21, 10.05, 37.67], [-0.21, 3.49, 36.52], [-12.96, 9.54, 36.52], [-10.71, 11.81, 36.52], [2.04, 5.76, 36.52], [3.29, 4.49, 35.38], [1.08, 2.18, 35.38], [-9.51, 10.52, 35.37], [-11.68, 8.35, 35.36], [-11.23, 10.07, 34.1], [-10.05, 8.86, 32.84], [-12.92, 9.6, 32.82], [-10.78, 11.75, 32.81], [-0.22, 3.53, 32.71], [3.28, 4.5, 31.63], [-9.48, 10.55, 31.63], [-11.73, 8.27, 31.69], [1.02, 2.23, 31.58], [-11.25, 9.99, 30.54], [-8.97, 12.31, 30.6], [1.58, 3.97, 30.49], [-0.73, 1.71, 30.56]], "relaxed_positions_A": [[-9.0, 7.94, 6.74], [-6.75, 10.22, 7.33], [-9.0, 12.49, 9.73], [-6.75, 10.22, 10.31], [-11.25, 7.94, 12.88], [-9.0, 10.21, 13.48], [-11.25, 7.94, 15.87], [-9.0, 10.21, 16.46], [-9.0, 7.94, 18.99], [-6.75, 10.21, 19.58], [-9.0, 12.48, 21.97], [-6.75, 10.21, 22.57], [-11.33, 7.91, 25.13], [-9.01, 9.85, 25.51], [-8.84, 7.95, 28.62], [-6.16, 9.72, 28.14], [-4.5, 3.4, 6.74], [-2.25, 5.68, 7.33], [-4.5, 7.95, 9.73], [-2.25, 5.68, 10.31], [-2.25, 7.94, 12.88], [-4.5, 5.67, 13.48], [-2.25, 7.94, 15.87], [-4.5, 5.67, 16.46], [-4.5, 3.4, 18.99], [-2.25, 5.67, 19.58], [-4.5, 7.94, 21.97], [-2.25, 5.67, 22.57], [-3.43, 7.4, 25.21], [-5.39, 4.33, 25.5], [-1.03, 6.62, 28.62], [-3.22, 4.56, 27.95], [-4.5, 7.94, 6.74], [-6.75, 5.68, 7.33], [-9.0, 7.95, 9.73], [-6.75, 5.68, 10.31], [-6.75, 7.94, 12.88], [-4.5, 10.21, 13.48], [-6.75, 7.94, 15.87], [-4.5, 10.21, 16.46], [-4.5, 7.94, 18.99], [-6.75, 5.67, 19.58], [-9.0, 7.94, 21.97], [-6.75, 5.67, 22.57], [-6.7, 7.91, 25.23], [-8.93, 5.97, 25.55], [-6.58, 5.18, 28.62], [-4.39, 7.33, 28.12], [-9.0, 12.48, 6.74], [-11.25, 10.22, 7.33], [0.0, 3.41, 9.73], [-11.25, 10.22, 10.31], [2.25, 3.4, 12.88], [0.0, 1.14, 13.48], [2.25, 3.4, 15.87], [0.0, 1.14, 16.46], [-9.0, 12.48, 18.99], [-11.25, 10.21, 19.58], [0.0, 3.4, 21.97], [-11.25, 10.21, 22.57], [2.65, 3.35, 24.94], [0.17, 1.58, 25.95], [-10.51, 11.51, 28.59], [-7.46, 12.46, 28.09], [0.0, 3.4, 6.74], [2.25, 5.68, 7.33], [-4.5, 3.41, 9.73], [2.25, 5.68, 10.31], [-2.25, 3.4, 12.88], [0.0, 5.67, 13.48], [-2.25, 3.4, 15.87], [0.0, 5.67, 16.46], [0.0, 3.4, 18.99], [2.25, 5.67, 19.58], [-4.5, 3.4, 21.97], [2.25, 5.67, 22.57], [-2.53, 3.38, 25.03], [0.3, 5.23, 25.7], [2.18, 5.7, 28.62], [-0.4, 3.49, 27.89], [-7.7, 11.05, 43.69], [-6.52, 9.86, 42.56], [-3.32, 9.07, 42.57], [-5.75, 6.62, 42.57], [-8.69, 7.5, 42.49], [-5.19, 8.51, 41.53], [-5.94, 11.54, 41.42], [-8.19, 9.26, 41.42], [-7.45, 6.24, 41.4], [-7.69, 11.03, 40.23], [-9.92, 8.74, 40.29], [-6.99, 7.98, 40.26], [-4.67, 10.34, 40.25], [-8.71, 7.52, 38.99], [-7.51, 6.32, 37.7], [-10.41, 7.06, 37.71], [-8.24, 9.22, 37.71], [-5.22, 8.55, 37.7], [-7.72, 11.06, 36.56], [-6.97, 8.04, 36.55], [-4.72, 10.31, 36.55], [-9.97, 8.79, 36.55], [-8.72, 7.52, 35.41], [-6.43, 9.76, 35.41], [-3.53, 9.02, 35.4], [-5.69, 6.85, 35.39], [-5.21, 8.54, 34.14], [-4.01, 7.33, 32.85], [-6.9, 8.08, 32.9], [-4.76, 10.25, 32.9], [-7.76, 11.11, 32.84], [-8.74, 7.57, 31.81], [-3.48, 9.1, 31.68], [-5.75, 6.79, 31.66], [-6.49, 9.84, 31.75], [-5.24, 8.58, 30.64], [-7.55, 6.36, 30.64], [-5.97, 11.54, 30.64], [-8.17, 9.3, 30.67], [-6.2, 5.0, 43.69], [-5.02, 3.8, 42.56], [-1.82, 3.02, 42.57], [0.25, 5.1, 42.57], [-2.69, 5.99, 42.49], [0.81, 6.99, 41.53], [-4.44, 5.48, 41.42], [-2.19, 7.75, 41.42], [-1.45, 4.73, 41.4], [-6.19, 4.97, 40.23], [-3.92, 7.23, 40.29], [-1.0, 6.47, 40.26], [-3.17, 4.29, 40.25], [-2.71, 6.01, 38.99], [-1.51, 4.81, 37.7], [-4.41, 5.54, 37.71], [-2.24, 7.71, 37.71], [0.78, 7.04, 37.7], [-6.22, 5.01, 36.56], [-0.97, 6.52, 36.55], [-3.22, 4.25, 36.55], [-3.97, 7.28, 36.55], [-2.72, 6.01, 35.41], [-4.94, 3.7, 35.41], [-2.03, 2.97, 35.4], [0.3, 5.34, 35.39], [0.78, 7.04, 34.09], [1.96, 5.83, 32.78], [-0.9, 6.58, 32.8], [-3.27, 4.19, 32.8], [-6.22, 5.04, 32.79], [-2.73, 6.04, 31.66], [-1.96, 3.01, 31.58], [0.27, 5.28, 31.57], [-5.0, 3.79, 31.6], [-3.72, 2.53, 30.48], [-1.51, 4.81, 30.54], [-4.49, 5.56, 30.54], [-2.27, 7.82, 30.58], [-0.21, 3.49, 43.69], [0.98, 2.29, 42.56], [-9.32, 10.58, 42.57], [-11.75, 8.13, 42.57], [3.31, 4.47, 42.49], [-11.19, 10.02, 41.53], [1.56, 3.97, 41.42], [-0.69, 1.7, 41.42], [-8.95, 12.3, 41.4], [-0.19, 3.46, 40.23], [2.08, 5.71, 40.29], [-12.99, 9.5, 40.26], [-10.67, 11.85, 40.25], [3.29, 4.5, 38.99], [-9.01, 12.37, 37.7], [1.58, 4.03, 37.71], [-0.74, 1.65, 37.71], [-11.22, 10.06, 37.7], [-0.22, 3.5, 36.56], [-12.97, 9.55, 36.55], [-10.72, 11.82, 36.55], [2.03, 5.77, 36.55], [3.28, 4.5, 35.41], [1.06, 2.19, 35.41], [-9.53, 10.53, 35.4], [-11.69, 8.36, 35.39], [-11.24, 10.08, 34.12], [-10.04, 8.87, 32.85], [-12.92, 9.61, 32.84], [-10.78, 11.76, 32.83], [-0.22, 3.53, 32.72], [3.27, 4.5, 31.67], [-9.48, 10.57, 31.64], [-11.72, 8.28, 31.7], [1.02, 2.25, 31.59], [-11.26, 10.01, 30.55], [-8.95, 12.33, 30.61], [1.57, 3.98, 30.52], [-0.72, 1.7, 30.57]], "largest_force_eV_per_A": 0.026}, "notes_on_the_results": {"warnings": ["The joined cell has rearranged, moving an atom of In in InBr by 2.9 Å, and another search could end elsewhere."]}, "run_times": ["structure search with the learned potential PET-MAD and D3 (197 atoms): 354 s on 16 vCPUs (Intel Xeon).", "r²SCAN+rVV10 potentials and edges of a bulk crystal in our DFT code (4 atoms): 7 s on 16 vCPUs (AMD EPYC).", "HSE06 band edges of a bulk crystal in our DFT code (4 atoms): 8 s on 16 vCPUs (AMD EPYC).", "r²SCAN+rVV10 relaxation of a slab in our DFT code, 5 runs (80 to 197 atoms): 65 to 3,123 s each on 16 vCPUs (Intel Xeon).", "r²SCAN+rVV10 single point of a slab in our DFT code, 2 runs (197 atoms): 312 to 451 s each on 60 vCPUs (AMD EPYC, Intel Xeon).", "r²SCAN+rVV10 single point of a slab in our DFT code, 3 runs (80 to 117 atoms): 137 to 350 s each on 16 vCPUs (Intel Xeon)."]}